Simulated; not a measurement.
{"formula": "LuYV2O8", "space_group": "I-4m2", "property": "effective masses", "method": {"name": "r²SCAN without spin–orbit coupling or phonons, as the bare bands' conductivity masses, averaged over each edge's carriers at 300 K", "program": "The DFT code and BoltzTraP2 26.3.1", "known_error": "We have no test on bands as narrow as its holes', whose masses depend strongly on the functional, and whose real carriers often hop as small polarons, while in our tests the electrons' masses of 12 semiconductors were 8% off HSE06's."}, "notes": ["A carrier's mass is the harmonic mean over directions.", "The distance to the next band is the least at one k-point, among the states within 0.1 eV of the edge.", "r²SCAN puts lutetium's filled 4f level too high, so it may form the valence top here or mix into it, where a real crystal's doesn't.", "The remaining notes are on the crystal's structure and ground state.", "In our tests on thirteen oxides of pentavalent V, the gap in r²SCAN was from 13% narrower than the measured one to 30% wider, and more often wider."], "structure": {"cell": {"a": 7.072, "c": 6.25}, "sites": [["Lu", "2a", 0, 0, 0], ["Y", "2c", 0, 0.5, 0.25], ["V", "2b", 0, 0, 0.5], ["V", "2d", 0, 0.5, 0.75], ["O", "8i", 0.1839, 0, 0.6763], ["O", "8i", 0.313, 0, 0.0772]], "relaxed_in": "r²SCAN", "starting_structure": "a guess, made by putting other elements into another crystal's structure, and relaxing or resizing it with learned potentials"}, "values": {"electron_mass_mₑ": 1.2, "electron_masses_by_direction_mₑ": {"in the ab plane": 1.4, "along c": 1.0}, "electron_density_of_states_mass_mₑ": 1.2, "effective_density_of_conduction_states_at_300_K_per_cm3": 3.4e+19, "conduction_bottom_at": "Γ", "distance_to_the_next_conduction_band_eV": 0.55, "hole_mass_mₑ": 4.7, "hole_masses_by_direction_mₑ": {"in the ab plane": 4.0, "along c": 7.6}, "hole_density_of_states_mass_mₑ": 6.4, "effective_density_of_valence_states_at_300_K_per_cm3": 4.1e+20, "valence_top_at": "Γ", "distance_to_the_next_valence_band_eV": 0.06}, "ground_state": {"method": "r²SCAN", "program": "dft", "energy_above_hull_meV_per_atom": 2, "magnetic_order": "none"}, "run_times": {"this_property": ["r²SCAN single point with band energies, 2 runs (12 atoms, 4×4×4 k-mesh): 7 s (bands at 40 k-points) and 23 s (bands at 118 k-points) on 4 vCPUs.", "r²SCAN single point with band energies, 3 runs (12 atoms, 4×4×4 k-mesh): from 8 s (bands at 207 k-points) to 33 s (bands at 320 k-points) on 16 vCPUs, summing to 56 s.", "BoltzTraP2, band interpolation and Boltzmann transport (12 atoms, 7 bands, 337 irreducible k-points): 8 s on 4 vCPUs (AMD EPYC).", "Together these used 17 vCPU-minutes."]}}